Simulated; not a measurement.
{"formula": "K2CdPt2O6", "space_group": "C2/m", "property": "Bader charges", "method": {"name": "r²SCAN, with Bader's analysis of the density", "program": "our DFT code", "known_error": "In our tests on over 100 crystals, our DFT code's and VASP's mean charges of an element differed by 0.01 e in the median, and by about 0.3 e at most, in perchlorates, where our DFT code's match a calculation with all the electrons."}, "notes": ["A Bader charge is not an oxidation state: in a salt it's usually smaller, and in an alloy it also counts how the atoms share the space.", "Our own script averages the atoms' charges, and gives any maximum of the density on a bond between two like atoms of a non-metal or metalloid to those atoms.", "The values leave out spin–orbit coupling.", "The remaining notes are on the crystal's structure and ground state.", "The gap of an oxide of Zn, Cd, In or tetravalent Sn in r²SCAN is often half the real one."], "values": {"mean_charges_e": {"K": 0.86, "Cd": 1.28, "Pt": 1.51, "O": -1.0}, "mean_basin_volumes_Å3": {"K": 18.5, "Cd": 14.1, "Pt": 13.6, "O": 13.2}}, "structure": {"cell": {"a": 5.5, "b": 9.697, "c": 6.289, "beta": 106.25}, "sites": [["K", "4g", 0, 0.1616, 0], ["Cd", "2c", 0, 0, 0.5], ["Pt", "4h", 0, 0.3343, 0.5], ["O", "4i", 0.3072, 0, 0.3254], ["O", "8j", 0.2327, 0.1817, 0.6718]], "relaxed_in": "r²SCAN", "starting_structure": "a guess, made by putting other elements into another crystal's structure, and relaxing or resizing it with learned potentials"}, "ground_state": {"method": "r²SCAN", "program": "our DFT code", "energy_above_hull_meV_per_atom": 0, "magnetic_order": "none"}, "notes_on_the_results": {"notes": ["The basins leave out 2% of the cell, where the density is under 0.001 electrons per bohr³."]}, "run_times": {"this_property": ["Our DFT code, r²SCAN single point with Bader charges (11 atoms, 240 k-points): 22 s on 4 vCPUs (Intel Xeon)."]}}